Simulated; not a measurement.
{"material": "Pm-3m TiTc(100) on I4₁/amd HfSiO₄(110)", "family": "metals on semiconductors and insulators", "design": {"substrate": "HfSiO4", "film": "TiTc", "fit": 1}, "method": "One abrupt interface between two stoichiometric slabs in vacuum, at 0 K, with the film strained to the substrate. Indices are on the axes of each space group's standard setting. Each crystal was relaxed beforehand in r²SCAN+rVV10 in VASP. The learned potential PET-MAD ranked its faces and endings, and with D3 chose the arrangement, and but for magnetic metals and some other magnets set the film's thinning and inner displacements and each slab's far face, which DFT holds as they are. r²SCAN+rVV10 in our DFT code (PAW, 480 eV, dipole correction) relaxed up to 6 Å on each side of the interface, and the same atoms of each slab alone, for up to three pairs of endings. The values are those of the pair with the highest work of separation less the cost of its two cuts, which is the potential's less what the bare slabs gain in DFT. Band edges are those of the unstrained bulk crystals in HSE06, plus any spin–orbit shift from r²SCAN in VASP, lined up by the atoms' potentials in each slab's middle, and followed to the interface along any field there.", "check_against_measurements": {"summary": "The barriers were compared with published measurements on 249 pairs, whatever face was measured and with a pair's two barriers related by its measured gap, and were 0.45 eV off for electrons and 0.53 for holes (root mean square), with the largest misses on wide gaps. Their differences between two substrates under one metal beat predicting none, though for electrons only narrowly without the gaps of over 5 eV, but those between two metals on one substrate didn't: they were 0.44 eV off against 0.38, though 70% of those measured at 0.2 eV or more had the right sign. The works were compared with those of 62 pairs, mostly from liquid drops on ceramics or glass and then raised by 28% (the median by which the solid metals' calculated surface energies exceed their liquids' measured surface tensions), and were 0.76 J/m² too high on average, most of all on nitrides, SiC and diamond, and their differences were worse than predicting none (1.04 against 0.54 J/m²). The dipole is unchecked. Where two metals' barriers were calculated to differ by 0.65 eV or more, the measured difference was typically a third of that, so a ranking of metals is the calculation's, and may not hold in real contacts. The 25 electron barriers that were calculated at 0.6 eV or less, with 1.5 eV or more for holes, were 0.5 eV too low on average. About a fifth of the library was added after this comparison: most of its magnets, ordered alloys and semimetals, every crystal of over 24 atoms, and those with Pr, Nd or a noble gas. Eleven electron barriers with those metals, seven of them Cr's, were then 0.77 eV off, or 0.43 without Cr on BN, which was 2.2 eV too low. Three more were stopped unfinished.", "properties": {"electron barrier": {"bar": "missed, with an error in a change of substrate of 0.63 eV, against a bar of 0.40 and 1.31 for predicting no change", "least_change_taken_as_resolved": "0.65 eV"}, "hole barrier": {"bar": "missed, with an error in a change of substrate of 0.80 eV, against a bar of 0.40 and 1.71 for predicting no change", "least_change_taken_as_resolved": "0.8 eV"}}, "failed": {"a barrier's change between two metals on one substrate": "an error of 0.44 eV, against a bar of 0.40 and 0.38 for predicting no change", "work of separation": "an error in a change of 1.04 J/m², against a bar of 0.45 and 0.54 for predicting no change"}}, "known_limit": "Against measurements of liquid metals on crystals with a gap, this method's works of separation did worse than predicting no change. They are those of ideal, clean faces, and can be many times the measured ones, above all on diamond, SiC and nitrides.", "warnings": ["Nothing tests whether the two crystals would react, or whether this interface could be grown. Other faces, endings or oxygen contents can give very different values."], "substrate": {"formula": "HfSiO4", "space_group": "I4_1/amd", "lattice_lengths_A": [6.557, 6.557, 5.963], "face": "(110)", "cells_in_the_ending": 1, "outer_planes_before_relaxing": "O₂, HfSi at 0.9 Å, O₂ at 1.7 Å, O₂ at 2.3 Å", "hse06_gap_eV": 7.29, "r2scan_rvv10_gap_without_spin_orbit_coupling_eV": 6.06, "spin_orbit_coupling_included": true, "bare_ionisation_energy_eV": 9.47, "bare_electron_affinity_eV": 2.18}, "film": {"formula": "TiTc", "space_group": "Pm-3m", "lattice_lengths_A": [3.088, 3.088, 3.088], "face": "(100)", "cells_in_the_ending": 1, "outer_planes_before_relaxing": "Tc, Ti at 1.5 Å", "note": "The lattice lengths are the unstrained crystal's, and the bare levels the strained film's.", "bare_work_function_eV": 4.31}, "fit": "6 cells of TiTc(100) on 2 of HfSiO₄(110), with [010] along [001], in 55.3 Å² and 144 atoms; the film is strained by +0.1% and −3.5% in the plane and +1.5% along its normal", "values": {"electron_barrier_eV": 2.15, "hole_barrier_eV": 5.14, "work_of_separation_J_per_m2": 1.62, "shortest_distance_across_A": 2.09, "interface_dipole_eV": -0.02}, "standard_errors": {}, "definitions": {"electron_barrier_eV": "The substrate's conduction edge less the Fermi level.", "hole_barrier_eV": "The Fermi level less the substrate's valence edge.", "work_of_separation_J_per_m2": "The energy to part the interface into two relaxed slabs, with the film still strained.", "shortest_distance_across_A": "The shortest distance between an atom of the substrate and one of the film.", "interface_dipole_eV": "How far joining raises the film's levels against the substrate's, from where a common vacuum level puts them."}, "search": ["the learned potential PET-MAD, with D3's dispersion, relaxed 32 placings of 2 pairs of endings, and has a work of separation of 1.67 J/m² for this one", "HfSiO₄ ends, before relaxing and in one cell of its face, in O₂, HfSi at 0.9 Å, O₂ at 1.7 Å, O₂ at 2.3 Å", "TiTc ends, before relaxing and in one cell of its face, in Tc, Ti at 1.5 Å"], "other_endings": ["in the same DFT with TiTc ending in Ti, Tc at 1.5 Å, which ranks 0.06 J/m² behind: electron barrier 1.77 eV, hole barrier 5.52 eV, dipole −0.45 eV and work of separation 1.76 J/m² (its joined cell's furthest atom, of Ti, moved 0.22 Å)"], "bonding": "shortest distance across 2.09 Å (Tc–O, the film's atom first); contacts within 1.17 times their covalent radii and 0.7 Å of both atoms' shortest: Tc–O 10.9 per nm² at 2.09–2.25 Å, Tc–Hf 1.8 per nm² at 3.75 Å", "structure": {"cell_A": [[3.225, 5.015, 0.0], [-7.8, 5.015, 0.0], [0.0, 0.0, 44.8]], "symbols": "O O Hf Si O O O O Hf Si O O O O Hf Si O O O O Hf Si O O O O Hf Si O O O O Hf Si O O O O Hf Si O O O O Hf Si O O O O Hf Si O O O O Hf Si O O O O Hf Si O O O O Hf Si O O O O Hf Si O O O O Hf Si O O O O Hf Si O O O O Hf Si O O Ti Tc Ti Tc Ti Tc Ti Tc Ti Tc Ti Tc Ti Tc Ti Tc Ti Tc Ti Tc Ti Tc Ti Tc Ti Tc Ti Tc Ti Tc Ti Tc Ti Tc Ti Tc Ti Tc Ti Tc Ti Tc Ti Tc Ti Tc Ti Tc", "substrate_atoms": 96, "positions_from_the_learned_potential_A": [[-3.63, 6.09, 7.1], [-0.93, 3.93, 7.09], [-5.05, 5.01, 8.14], [-3.43, 7.52, 7.88], [-4.78, 7.23, 8.83], [0.19, 2.81, 8.85], [-6.48, 5.44, 9.53], [1.9, 4.59, 9.54], [1.61, 2.51, 10.35], [-2.29, 5.02, 10.38], [-0.13, 1.36, 11.24], [-4.44, 8.67, 11.24], [0.61, 3.65, 11.83], [-5.18, 6.38, 11.83], [-3.43, 7.52, 12.69], [-5.04, 5.02, 12.69], [-0.84, 4.57, 13.55], [-3.74, 5.46, 13.55], [-4.88, 7.96, 14.15], [0.31, 2.07, 14.15], [-2.29, 5.02, 15.01], [1.61, 2.51, 15.01], [1.47, 3.88, 15.87], [-6.05, 6.15, 15.87], [-3.29, 6.15, 16.47], [-1.28, 3.88, 16.47], [-5.04, 5.02, 17.33], [-3.43, 7.52, 17.33], [-4.74, 7.08, 18.19], [0.16, 2.95, 18.19], [-6.5, 5.46, 18.79], [1.92, 4.57, 18.79], [1.61, 2.51, 19.65], [-2.29, 5.02, 19.65], [-0.14, 1.35, 20.55], [-4.44, 8.67, 20.53], [0.6, 3.65, 21.16], [-5.18, 6.38, 21.14], [-3.42, 7.51, 21.96], [-5.02, 5.01, 21.98], [-0.84, 4.57, 22.89], [-3.73, 5.45, 22.84], [-4.87, 7.97, 23.47], [0.27, 2.13, 23.52], [-7.76, 5.05, 24.21], [-6.17, 7.52, 24.34], [1.59, 3.92, 25.2], [-6.04, 6.09, 25.07], [-1.34, 1.08, 7.1], [-3.21, 8.94, 7.09], [0.47, 5.01, 8.14], [-1.14, 2.51, 7.88], [-2.49, 2.21, 8.83], [-2.1, 7.83, 8.85], [-0.97, 5.44, 9.53], [-3.61, 4.59, 9.54], [-3.9, 2.51, 10.35], [-0.0, 0.0, 10.38], [-2.42, 6.38, 11.24], [-2.15, 3.65, 11.24], [-4.91, 3.65, 11.83], [0.33, 6.38, 11.83], [-1.14, 2.51, 12.69], [0.47, 5.02, 12.69], [-6.35, 4.57, 13.55], [1.77, 5.46, 13.55], [-2.6, 2.95, 14.15], [-1.98, 7.08, 14.15], [3.22, 5.02, 15.01], [-3.9, 2.51, 15.01], [-4.04, 3.88, 15.87], [-0.54, 6.15, 15.87], [-1.0, 1.14, 16.47], [-3.57, 8.89, 16.47], [0.47, 5.02, 17.33], [-1.14, 2.51, 17.33], [-2.45, 2.07, 18.19], [-2.13, 7.96, 18.19], [-0.98, 5.46, 18.79], [-3.59, 4.57, 18.79], [-0.68, 7.52, 19.65], [3.22, 5.02, 19.65], [-2.42, 6.37, 20.53], [-2.15, 3.66, 20.54], [-4.9, 3.64, 21.15], [0.32, 6.39, 21.16], [-1.16, 2.52, 21.97], [0.45, 5.02, 22.01], [-6.33, 4.57, 22.83], [1.75, 5.47, 22.88], [-2.56, 2.88, 23.54], [-2.01, 7.08, 23.49], [-2.32, 4.98, 24.31], [-0.7, 7.52, 24.36], [-4.05, 3.97, 25.06], [-0.65, 6.11, 25.21], [-0.18, 7.04, 37.71], [-1.31, 2.44, 36.39], [-0.19, 7.04, 34.76], [-1.31, 2.44, 33.24], [-0.19, 7.04, 31.69], [-1.31, 2.45, 30.13], [-0.15, 7.05, 28.57], [-1.02, 2.76, 26.98], [2.42, 5.37, 37.71], [-6.51, 5.79, 36.39], [2.41, 5.37, 34.76], [-6.51, 5.79, 33.24], [2.41, 5.36, 31.69], [-6.49, 5.77, 30.08], [2.3, 5.42, 28.68], [-6.7, 5.59, 27.0], [-2.78, 8.71, 37.71], [-3.91, 4.11, 36.39], [-2.79, 8.71, 34.76], [-3.91, 4.11, 33.24], [-2.8, 8.72, 31.67], [-3.92, 4.13, 30.14], [-2.7, 8.66, 28.57], [-3.86, 4.14, 27.14], [-1.8, 4.53, 37.71], [0.31, 4.95, 36.39], [-1.8, 4.53, 34.76], [0.31, 4.95, 33.24], [-1.81, 4.53, 31.7], [0.29, 4.95, 30.14], [-1.82, 4.55, 28.66], [0.16, 4.72, 26.72], [0.8, 2.86, 37.71], [-4.89, 8.29, 36.39], [0.8, 2.86, 34.76], [-4.89, 8.29, 33.24], [0.81, 2.85, 31.69], [-4.87, 8.29, 30.05], [0.81, 2.81, 28.65], [-4.96, 8.8, 26.98], [-4.4, 6.2, 37.71], [-2.29, 6.62, 36.39], [-4.4, 6.2, 34.76], [-2.29, 6.62, 33.24], [-4.41, 6.21, 31.66], [-2.3, 6.63, 30.11], [-4.36, 6.23, 28.48], [-1.91, 6.41, 27.04]], "relaxed_positions_A": [[-3.63, 6.09, 7.1], [-0.93, 3.93, 7.09], [-5.05, 5.01, 8.14], [-3.43, 7.52, 7.88], [-4.78, 7.23, 8.83], [0.19, 2.81, 8.85], [-6.48, 5.44, 9.53], [1.9, 4.59, 9.54], [1.61, 2.51, 10.35], [-2.29, 5.02, 10.38], [-0.13, 1.36, 11.24], [-4.44, 8.67, 11.24], [0.61, 3.65, 11.83], [-5.18, 6.38, 11.83], [-3.43, 7.52, 12.69], [-5.04, 5.02, 12.69], [-0.84, 4.57, 13.55], [-3.74, 5.46, 13.55], [-4.88, 7.96, 14.15], [0.31, 2.07, 14.15], [-2.29, 5.02, 15.01], [1.61, 2.51, 15.01], [1.47, 3.88, 15.87], [-6.05, 6.15, 15.87], [-3.29, 6.15, 16.47], [-1.28, 3.88, 16.47], [-5.04, 5.02, 17.33], [-3.43, 7.52, 17.33], [-4.74, 7.08, 18.19], [0.16, 2.95, 18.19], [-6.5, 5.46, 18.79], [1.92, 4.57, 18.79], [1.61, 2.51, 19.65], [-2.29, 5.02, 19.65], [-0.14, 1.36, 20.51], [-4.43, 8.66, 20.5], [0.61, 3.65, 21.13], [-5.19, 6.38, 21.11], [-3.43, 7.52, 21.97], [-5.03, 5.01, 21.96], [-0.83, 4.56, 22.86], [-3.72, 5.47, 22.8], [-4.87, 7.97, 23.44], [0.29, 2.11, 23.47], [-7.76, 5.03, 24.23], [-6.16, 7.51, 24.33], [1.56, 3.91, 25.19], [-6.02, 6.06, 25.04], [-1.34, 1.08, 7.1], [-3.21, 8.94, 7.09], [0.47, 5.01, 8.14], [-1.14, 2.51, 7.88], [-2.49, 2.21, 8.83], [-2.1, 7.83, 8.85], [-0.97, 5.44, 9.53], [-3.61, 4.59, 9.54], [-3.9, 2.51, 10.35], [-0.0, 0.0, 10.38], [-2.42, 6.38, 11.24], [-2.15, 3.65, 11.24], [-4.91, 3.65, 11.83], [0.33, 6.38, 11.83], [-1.14, 2.51, 12.69], [0.47, 5.02, 12.69], [-6.35, 4.57, 13.55], [1.77, 5.46, 13.55], [-2.6, 2.95, 14.15], [-1.98, 7.08, 14.15], [3.22, 5.02, 15.01], [-3.9, 2.51, 15.01], [-4.04, 3.88, 15.87], [-0.54, 6.15, 15.87], [-1.0, 1.14, 16.47], [-3.57, 8.89, 16.47], [0.47, 5.02, 17.33], [-1.14, 2.51, 17.33], [-2.45, 2.07, 18.19], [-2.13, 7.96, 18.19], [-0.98, 5.46, 18.79], [-3.59, 4.57, 18.79], [-0.68, 7.52, 19.65], [3.22, 5.02, 19.65], [-2.43, 6.39, 20.5], [-2.14, 3.65, 20.51], [-4.89, 3.64, 21.11], [0.32, 6.38, 21.12], [-1.15, 2.51, 21.98], [0.46, 5.02, 21.99], [-6.34, 4.56, 22.81], [1.76, 5.47, 22.86], [-2.58, 2.9, 23.46], [-2.01, 7.08, 23.45], [-2.31, 4.99, 24.29], [-0.7, 7.54, 24.32], [-4.05, 3.99, 25.0], [-0.65, 6.14, 25.17], [-0.19, 7.08, 37.72], [-1.32, 2.49, 36.39], [-0.2, 7.08, 34.76], [-1.32, 2.49, 33.24], [-0.2, 7.09, 31.68], [-1.33, 2.49, 30.11], [-0.17, 7.11, 28.54], [-1.04, 2.71, 26.98], [2.41, 5.41, 37.72], [-6.52, 5.83, 36.39], [2.4, 5.41, 34.76], [-6.52, 5.83, 33.24], [2.39, 5.4, 31.67], [-6.51, 5.81, 30.07], [2.29, 5.43, 28.66], [-6.68, 5.6, 26.98], [-2.79, 8.75, 37.72], [-3.92, 4.16, 36.39], [-2.8, 8.75, 34.76], [-3.92, 4.16, 33.24], [-2.8, 8.75, 31.65], [-3.93, 4.18, 30.11], [-2.71, 8.73, 28.53], [-3.91, 4.3, 27.06], [-1.81, 4.57, 37.72], [0.3, 4.99, 36.39], [-1.81, 4.58, 34.76], [0.29, 4.99, 33.24], [-1.82, 4.58, 31.69], [0.28, 4.98, 30.14], [-1.83, 4.59, 28.65], [0.11, 4.73, 26.71], [0.79, 2.9, 37.72], [-4.9, 8.34, 36.39], [0.79, 2.9, 34.76], [-4.9, 8.34, 33.24], [0.8, 2.88, 31.68], [-4.9, 8.34, 30.06], [0.79, 2.83, 28.63], [-5.02, 8.79, 26.96], [-4.41, 6.25, 37.72], [-2.3, 6.66, 36.39], [-4.41, 6.25, 34.76], [-2.31, 6.66, 33.24], [-4.42, 6.26, 31.65], [-2.3, 6.68, 30.09], [-4.39, 6.29, 28.47], [-1.94, 6.41, 26.99]], "largest_force_eV_per_A": 0.051}, "run_times": ["structure search with the learned potential PET-MAD and D3 (144 atoms): 374 s on 16 vCPUs (AMD EPYC).", "r²SCAN+rVV10 potentials and edges of a bulk crystal in our DFT code (12 atoms): 7 s on 16 vCPUs (AMD EPYC).", "HSE06 band edges of a bulk crystal in our DFT code (12 atoms): 29 s on 16 vCPUs (Intel Xeon).", "r²SCAN+rVV10 relaxation of a slab in our DFT code, 5 runs (48 to 144 atoms): 67 to 1,429 s each on 16 vCPUs (AMD EPYC, Intel Xeon).", "r²SCAN+rVV10 single point of a slab in our DFT code, 5 runs (48 to 144 atoms): 63 to 559 s each on 16 vCPUs (AMD EPYC, Intel Xeon)."]}